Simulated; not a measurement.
{"subject": "Diffusion of In along the Σ11 (113)[1-10] symmetric tilt boundary of Cu (fcc)", "series": ["Solutes and the host's own atoms diffusing along the Σ11 (113)[1-10] symmetric tilt boundary of Cu (fcc), in which the moving element changes", "Diffusion of In along grain boundaries of Cu (fcc), in which the boundary changes", "Diffusion of In along the Σ11 (113)[1-10] symmetric tilt boundary of metals, in which the host changes"], "method": "Plane-wave PAW r²SCAN, at a cutoff of 450 eV, with no spin–orbit coupling, zero-point energy, tunnelling or entropy. The periodic cell has 176 sites and one defect, 9.8 Å from its images. Its size is fixed, as are the atoms at its second boundary, 12.0 Å away. The perfect crystal's cell has 108 sites, and meshes that are about as dense. A learned potential proposed the defect's forms and the hops between them, some of several atoms at once, within about 4.5 Å of the boundary. An optimiser of ours then relaxed on r²SCAN's forces the forms that might be lowest, and the forms and saddles of the lowest routes, aiming at 0.03 eV/Å, on 4 k-points and with a Gaussian smearing of 0.25 eV. Those runs had no spin. It passed by those of the host's hops that the potential, corrected by the case's DFT results, put about 0.3 eV or more under their route's top. Hops in which atoms pass from site to site in a ring round the cell were left out. Each relaxed hop was traced from end to end, in steps that move no atom by more than about 1 Å, so a short one may have no points but its ends and its top. No frequencies were calculated. Each energy is a single point on 30 k-points, with a search for lower electronic states, extrapolated from a smearing of 0.15 eV. There the program solves a few k-points and interpolates to the rest, and the search's trials take a coarser mesh. The other methods are such single points on r²SCAN's deciding structures, on 30 k-points, scaled to their own volume of Cu: PBEsol (360 eV, lengths × 0.9964) and RPBE (360 eV, lengths × 1.0269). Lengths, charges and moments are r²SCAN's. A route is a chain of hops that carries In on without end, at least partly along the named direction, and its migration barrier is its highest point over that defect's lowest form. A guest and its vacancy or extra atom travel together, within about half the cell's width, so routes on which they part are left out. Each activation energy counts from the lowest state in its own cell, so where the boundary binds the mover it can have a higher one than the crystal and still carry more. An activation energy adds the cost of forming that defect from the lowest state of In in the same cell, with the host's atoms taken from or given to the perfect crystal.", "known_errors": "In random cases without a gap, a second search, twice as hard and on another potential, changed the easiest direction's value by 0.03 eV on average (2% of the mean value), and by over 0.1 eV in 4 of 32, and the other direction's by 0.02 eV on average (1% of the mean value), and by over 0.1 eV in 3 of 32. In tests, mostly of metals' grain boundaries, a new search in a cell of about twice the area changed the easiest direction's value by 0.15 eV on average (8% of the mean value), and by over 0.1 eV in 7 of 12, and the other direction's by 0.13 eV on average (6% of the mean value), and by over 0.1 eV in 3 of 11. One ordered boundary or interface at 0 K isn't a real one, which is more disordered and has many routes.", "lab_check": "This sort missed its lab check, of activation energies in metals. Differences between guests in one metal were off by 0.41 eV, or 148% of their measured size. Differences between metals' self-diffusion were off by 0.50 eV, or 54% of their measured size. Most guests' measurements are of the triple product, which includes segregation, and were compared with the route's top over the guest in the perfect crystal. The median of three of our higher-energy boundaries stood for a polycrystal. Each was taken in its easiest direction, though a real polycrystal needs the harder ones too.", "clean_boundary": {"method": "r²SCAN", "crystal": "fcc", "sigma": 11, "disorientation_deg": 50.48, "energy_J_m2": 0.348, "excess_volume_A": 0.14, "work_of_separation_J_m2": 3.36, "roomiest_hole_radius_A": 1.92, "roomiest_hole_radius_in_the_bulk_A": 1.79, "repeat_in_coincidence_cells": 1, "found_by": "A search of 2,376 trials on interatomic potentials, ranked by the learned PET-MAD, varied the grains' slide, the boundary's number of atoms and its repeat, at the crystal's composition. r²SCAN relaxed the lowest candidates, and this is the lowest of those that ended soundly, or the simplest that ties with it."}, "in_the_perfect_crystal": [{"defect": "In on a site", "searched": {"PET-MAD": {"starts": 5, "forms": 1}, "r²SCAN": {"forms": 1}}, "forms": [{"form": "A", "In": {"neighbours_A": {"Cu": [2.61, 2.61, 2.61, 2.61, 2.61, 2.62, 2.62, 2.62, 2.62, 2.62, 2.62, 2.62]}, "next_atom_beyond_those_A": 3.58, "Voronoi_volume_A3": 12.6, "from_the_nearest_Cu_site_A": 0.0, "Bader_charge_e": 0.42}, "over_the_lowest_form_eV": {"r²SCAN": 0.0}}], "lowest_form_over_the_lowest_state_of_In_here_eV": {"r²SCAN": 0.0, "PBEsol": 0.0, "RPBE": 0.0}}, {"defect": "In in place of Cu, with one Cu vacancy", "searched": {"PET-MAD": {"starts": 20, "forms": 5, "paths": 9}, "r²SCAN": {"forms": 2, "paths": 2, "further_tops_looked_at": 1}}, "forms": [{"form": "A", "In": {"neighbours_A": {"Cu": [2.56, 2.56, 2.56, 2.56, 2.61, 2.61, 2.69, 2.69, 2.69, 2.69, 2.76]}, "next_atom_beyond_those_A": 3.38, "Voronoi_volume_A3": 14.1, "from_the_nearest_Cu_site_A": 0.22, "Bader_charge_e": 0.43}, "emptiest_Cu_site_before_it_was_emptied": {"neighbours_A": {"Cu": [2.53, 2.53, 2.53, 2.53, 2.53, 2.53, 2.53, 2.53, 2.53, 2.53, 2.53, 2.53]}, "next_atom_beyond_those_A": 3.58, "Voronoi_volume_A3": 11.4}, "nearest_atom_to_that_site_now_A": 2.31, "In_to_that_A": 2.31, "over_the_lowest_form_eV": {"r²SCAN": 0.0}}, {"form": "B", "In": {"neighbours_A": {"Cu": [2.61, 2.61, 2.61, 2.61, 2.61, 2.62, 2.62, 2.62, 2.62, 2.62, 2.62, 2.62]}, "next_atom_beyond_those_A": 3.56, "Voronoi_volume_A3": 12.7, "from_the_nearest_Cu_site_A": 0.02, "Bader_charge_e": 0.42}, "emptiest_Cu_site_before_it_was_emptied": {"neighbours_A": {"Cu": [2.53, 2.53, 2.53, 2.53, 2.53, 2.53, 2.53, 2.53, 2.53, 2.53, 2.53, 2.53]}, "next_atom_beyond_those_A": 3.58, "Voronoi_volume_A3": 11.4}, "nearest_atom_to_that_site_now_A": 2.43, "In_to_that_A": 4.36, "over_the_lowest_form_eV": {"r²SCAN": 0.29}}], "lowest_form_over_the_lowest_state_of_In_here_eV": {"r²SCAN": 0.86, "PBEsol": 0.96, "RPBE": 0.75}, "main_hops": [{"hop": 1, "between_forms": ["A", "A"], "atoms_that_move_A": [["In", 2.09]], "In_at_the_top": {"neighbours_A": {"Cu": [2.46, 2.46, 2.46, 2.46, 2.78, 2.79, 2.79, 2.79]}, "next_atom_beyond_those_A": 3.32, "Voronoi_volume_A3": 15.6, "Bader_charge_e": 0.5}, "top_over_its_two_ends_eV": {"r²SCAN": [0.43, 0.43]}, "top_over_the_lowest_form_eV": {"r²SCAN": 0.43}}, {"hop": 2, "between_forms": ["A", "B"], "atoms_that_move_A": [["Cu", 2.42]], "Cu_at_the_top": {"neighbours_A": {"Cu": [2.34, 2.34, 2.34, 2.35]}, "next_atom_beyond_those_A": 2.74, "Voronoi_volume_A3": 14.5, "Bader_charge_e": 0.07}, "top_over_its_two_ends_eV": {"r²SCAN": [0.83, 0.54]}, "top_over_the_lowest_form_eV": {"r²SCAN": 0.83}}], "lowest_route_in_any_direction": {"hops_in_a_repeat": 7, "repeat_A": 2.53, "highest_hop": 2, "migration_barrier_eV": {"r²SCAN": 0.83, "PBEsol": 0.84, "RPBE": 0.71}}}, {"defect": "In as an interstitial, or on a site beside an interstitial Cu atom", "not_calculated": "The learned potential put this defect's forms, and any routes that it found, over 1 eV above another's."}], "at_the_boundary": [{"defect": "In on a site", "searched": {"PET-MAD": {"starts": 21, "forms": 5}, "r²SCAN": {"forms": 3}}, "forms": [{"form": "A", "In": {"height_A": 0.0, "neighbours_A": {"Cu": [2.61, 2.62, 2.63, 2.63, 2.64, 2.65, 2.65, 2.65, 2.69, 2.69, 2.7, 2.7]}, "next_atom_beyond_those_A": 3.56, "Voronoi_volume_A3": 13.4, "from_the_nearest_Cu_site_A": 0.05, "Bader_charge_e": 0.42}, "over_the_lowest_form_eV": {"r²SCAN": 0.0}}], "lowest_form_over_the_lowest_state_of_In_here_eV": {"r²SCAN": 0.0, "PBEsol": 0.0, "RPBE": 0.0}}, {"defect": "In in place of Cu, with one Cu vacancy", "searched": {"PET-MAD": {"starts": 142, "forms": 113, "paths": 222}, "r²SCAN": {"forms": 14, "paths": 15, "further_tops_looked_at": 1}}, "forms": [{"form": "A", "In": {"height_A": 0.42, "neighbours_A": {"Cu": [2.51, 2.59, 2.6, 2.7, 2.7, 2.83, 2.83, 2.92, 2.97, 2.97, 3.16, 3.17]}, "next_atom_beyond_those_A": 3.35, "Voronoi_volume_A3": 16.1, "from_the_nearest_Cu_site_A": 0.78, "Bader_charge_e": 0.51}, "emptiest_Cu_site_before_it_was_emptied": {"height_A": 1.19, "neighbours_A": {"Cu": [2.39, 2.49, 2.51, 2.51, 2.51, 2.51, 2.53, 2.53, 2.57, 2.59, 2.59]}, "next_atom_beyond_those_A": 3.48, "Voronoi_volume_A3": 11.8}, "nearest_atom_to_that_site_now_A": 1.62, "In_to_that_A": 1.62, "over_the_lowest_form_eV": {"r²SCAN": 0.0}}, {"form": "B", "In": {"height_A": 0.07, "neighbours_A": {"Cu": [2.58, 2.59, 2.62, 2.63, 2.65, 2.66, 2.66, 2.66, 2.67, 2.71, 2.71]}, "next_atom_beyond_those_A": 3.54, "Voronoi_volume_A3": 14.3, "from_the_nearest_Cu_site_A": 0.12, "Bader_charge_e": 0.41}, "emptiest_Cu_site_before_it_was_emptied": {"height_A": 1.19, "neighbours_A": {"Cu": [2.39, 2.49, 2.51, 2.51, 2.51, 2.51, 2.53, 2.53, 2.57, 2.59, 2.59]}, "next_atom_beyond_those_A": 3.48, "Voronoi_volume_A3": 11.8}, "nearest_atom_to_that_site_now_A": 2.31, "In_to_that_A": 2.48, "over_the_lowest_form_eV": {"r²SCAN": 0.34}}, {"form": "C", "In": {"height_A": 1.11, "neighbours_A": {"Cu": [2.48, 2.53, 2.54, 2.59, 2.63, 2.65, 2.78, 2.8, 2.83, 2.92, 3.0]}, "next_atom_beyond_those_A": 3.23, "Voronoi_volume_A3": 14.8, "from_the_nearest_Cu_site_A": 0.44, "Bader_charge_e": 0.43}, "emptiest_Cu_site_before_it_was_emptied": {"height_A": 1.19, "neighbours_A": {"Cu": [2.39, 2.49, 2.51, 2.51, 2.51, 2.51, 2.53, 2.53, 2.57, 2.59, 2.59]}, "next_atom_beyond_those_A": 3.48, "Voronoi_volume_A3": 11.8}, "nearest_atom_to_that_site_now_A": 2.1, "In_to_that_A": 2.1, "over_the_lowest_form_eV": {"r²SCAN": 0.34}}, {"form": "D", "In": {"height_A": 1.22, "neighbours_A": {"Cu": [2.54, 2.54, 2.55, 2.56, 2.58, 2.7, 2.74, 2.75, 2.75, 2.97, 3.16]}, "next_atom_beyond_those_A": 3.22, "Voronoi_volume_A3": 15.0, "from_the_nearest_Cu_site_A": 0.39, "Bader_charge_e": 0.44}, "emptiest_Cu_site_before_it_was_emptied": {"height_A": 2.2, "neighbours_A": {"Cu": [2.49, 2.51, 2.51, 2.53, 2.53, 2.54, 2.54, 2.54, 2.54, 2.55, 2.57, 2.57]}, "next_atom_beyond_those_A": 3.55, "Voronoi_volume_A3": 11.5}, "nearest_atom_to_that_site_now_A": 2.16, "In_to_that_A": 2.16, "over_the_lowest_form_eV": {"r²SCAN": 0.55}}, {"form": "E", "In": {"height_A": 1.01, "neighbours_A": {"Cu": [2.46, 2.56, 2.57, 2.6, 2.66, 2.67, 2.73, 2.73, 2.79, 2.85, 2.97]}, "next_atom_beyond_those_A": 3.26, "Voronoi_volume_A3": 14.9, "from_the_nearest_Cu_site_A": 0.41, "Bader_charge_e": 0.44}, "emptiest_Cu_site_before_it_was_emptied": {"height_A": 0.0, "neighbours_A": {"Cu": [2.53, 2.53, 2.57, 2.57, 2.57, 2.57, 2.57, 2.57, 2.59, 2.59, 2.59, 2.59]}, "next_atom_beyond_those_A": 3.6, "Voronoi_volume_A3": 12.1}, "nearest_atom_to_that_site_now_A": 2.23, "In_to_that_A": 2.23, "over_the_lowest_form_eV": {"r²SCAN": 0.66}}, {"form": "F", "In": {"height_A": 1.11, "neighbours_A": {"Cu": [2.47, 2.6, 2.62, 2.62, 2.62, 2.63, 2.63, 2.64, 2.64, 2.67, 2.67]}, "next_atom_beyond_those_A": 3.43, "Voronoi_volume_A3": 13.3, "from_the_nearest_Cu_site_A": 0.09, "Bader_charge_e": 0.39}, "emptiest_Cu_site_before_it_was_emptied": {"height_A": 1.19, "neighbours_A": {"Cu": [2.39, 2.49, 2.51, 2.51, 2.51, 2.51, 2.53, 2.53, 2.57, 2.59, 2.59]}, "next_atom_beyond_those_A": 3.48, "Voronoi_volume_A3": 11.8}, "nearest_atom_to_that_site_now_A": 2.21, "In_to_that_A": 3.4, "over_the_lowest_form_eV": {"r²SCAN": 0.68}}, {"form": "G", "In": {"height_A": 1.13, "neighbours_A": {"Cu": [2.49, 2.62, 2.62, 2.63, 2.64, 2.64, 2.64, 2.64, 2.65, 2.67, 2.7]}, "next_atom_beyond_those_A": 3.38, "Voronoi_volume_A3": 13.4, "from_the_nearest_Cu_site_A": 0.09, "Bader_charge_e": 0.42}, "emptiest_Cu_site_before_it_was_emptied": {"height_A": 2.2, "neighbours_A": {"Cu": [2.49, 2.51, 2.51, 2.53, 2.53, 2.54, 2.54, 2.54, 2.54, 2.55, 2.57, 2.57]}, "next_atom_beyond_those_A": 3.55, "Voronoi_volume_A3": 11.5}, "nearest_atom_to_that_site_now_A": 2.34, "In_to_that_A": 4.31, "over_the_lowest_form_eV": {"r²SCAN": 0.84}}], "lowest_form_over_the_lowest_state_of_In_here_eV": {"r²SCAN": 0.49, "PBEsol": 0.54, "RPBE": 0.4}, "main_hops": [{"hop": 1, "between_forms": ["C", "C"], "atoms_that_move_A": [["In", 1.66]], "In_at_the_top": {"height_A": 1.04, "neighbours_A": {"Cu": [2.47, 2.49, 2.51, 2.59, 2.6, 2.8, 2.8, 2.81, 2.82]}, "next_atom_beyond_those_A": 3.36, "Voronoi_volume_A3": 15.5, "Bader_charge_e": 0.45}, "top_over_its_two_ends_eV": {"r²SCAN": [0.09, 0.09]}, "top_over_the_lowest_form_eV": {"r²SCAN": 0.43}}, {"hop": 2, "between_forms": ["F", "C"], "atoms_that_move_A": [["Cu", 2.08]], "Cu_at_the_top": {"height_A": 0.2, "neighbours_A": {"Cu": [2.38, 2.42, 2.5, 2.61, 2.65, 2.82, 3.0], "In": [2.76]}, "next_atom_beyond_those_A": 3.12, "Voronoi_volume_A3": 15.4, "Bader_charge_e": 0.09}, "top_over_its_two_ends_eV": {"r²SCAN": [0.15, 0.49]}, "top_over_the_lowest_form_eV": {"r²SCAN": 0.83}}, {"hop": 3, "between_forms": ["A", "F"], "atoms_that_move_A": [["Cu", 2.45]], "Cu_at_the_top": {"height_A": 1.23, "neighbours_A": {"Cu": [2.32, 2.36, 2.46, 2.54, 2.78, 2.79, 2.88, 2.89], "In": [2.48]}, "next_atom_beyond_those_A": 2.95, "Voronoi_volume_A3": 14.2, "Bader_charge_e": 0.0}, "top_over_its_two_ends_eV": {"r²SCAN": [0.85, 0.17]}, "top_over_the_lowest_form_eV": {"r²SCAN": 0.85}}, {"hop": 4, "between_forms": ["E", "B"], "atoms_that_move_A": [["In", 2.12]], "In_at_the_top": {"height_A": 0.65, "neighbours_A": {"Cu": [2.46, 2.46, 2.51, 2.6, 2.61, 2.7, 2.74]}, "next_atom_beyond_those_A": 3.12, "Voronoi_volume_A3": 15.9, "Bader_charge_e": 0.47}, "top_over_its_two_ends_eV": {"r²SCAN": [0.24, 0.56]}, "top_over_the_lowest_form_eV": {"r²SCAN": 0.9}}, {"hop": 5, "between_forms": ["C", "one that isn't listed"], "atoms_that_move_A": [["Cu", 2.52]], "Cu_at_the_top": {"height_A": 0.72, "neighbours_A": {"Cu": [2.34, 2.36, 2.37, 2.51, 2.54, 2.6, 2.61]}, "next_atom_beyond_those_A": 2.91, "Voronoi_volume_A3": 14.4, "Bader_charge_e": 0.02}, "top_over_the_lowest_form_eV": {"r²SCAN": 1.15}}, {"hop": 6, "between_forms": ["B", "one that isn't listed"], "atoms_that_move_A": [["Cu", 2.73]], "Cu_at_the_top": {"height_A": 0.7, "neighbours_A": {"Cu": [2.28, 2.4, 2.42, 2.5, 2.55, 2.61], "In": [2.57]}, "next_atom_beyond_those_A": 2.96, "Voronoi_volume_A3": 14.8, "Bader_charge_e": 0.01}, "top_over_the_lowest_form_eV": {"r²SCAN": 1.16}}, {"hop": 7, "between_forms": ["one that isn't listed", "one that isn't listed"], "atoms_that_move_A": [["Cu", 2.56]], "Cu_at_the_top": {"height_A": 0.69, "neighbours_A": {"Cu": [2.35, 2.36, 2.36, 2.5, 2.54, 2.61, 2.64]}, "next_atom_beyond_those_A": 3.06, "Voronoi_volume_A3": 14.5, "Bader_charge_e": 0.04}, "top_over_the_lowest_form_eV": {"r²SCAN": 1.18}}, {"hop": 8, "between_forms": ["D", "G"], "atoms_that_move_A": [["Cu", 2.4]], "Cu_at_the_top": {"height_A": 2.22, "neighbours_A": {"Cu": [2.35, 2.36, 2.37, 2.38, 2.65, 2.66, 2.75, 2.81], "In": [2.76]}, "next_atom_beyond_those_A": 3.21, "Voronoi_volume_A3": 14.1, "Bader_charge_e": 0.02}, "top_over_its_two_ends_eV": {"r²SCAN": [0.66, 0.37]}, "top_over_the_lowest_form_eV": {"r²SCAN": 1.21}}], "lowest_route_along_[1-10]": {"hops_in_a_repeat": 5, "repeat_A": {"[1-10]": 2.53, "[33-2]": 0.0}, "highest_hop": 3, "migration_barrier_eV": {"r²SCAN": 0.85, "PBEsol": 0.89, "RPBE": 0.75}}, "lowest_route_along_[33-2]": {"hops_in_a_repeat": 11, "repeat_A": {"[1-10]": 1.26, "[33-2]": 4.19}, "highest_hop": 8, "migration_barrier_eV": {"r²SCAN": 1.21, "PBEsol": 1.26, "RPBE": 1.07}}}, {"defect": "In as an interstitial, or on a site beside an interstitial Cu atom", "not_calculated": "The learned potential put this defect's forms, and any routes that it found, over 1 eV above another's."}], "result": {"in the perfect crystal": {"carried_in_r²SCAN_by": "In in place of Cu, with one Cu vacancy", "activation_energy_eV": {"r²SCAN": 1.69, "PBEsol": 1.79, "RPBE": 1.46}}, "along [1-10]": {"carried_in_r²SCAN_by": "In in place of Cu, with one Cu vacancy", "activation_energy_eV": {"r²SCAN": 1.35, "PBEsol": 1.43, "RPBE": 1.15}}, "along [33-2]": {"carried_in_r²SCAN_by": "In in place of Cu, with one Cu vacancy", "activation_energy_eV": {"r²SCAN": 1.7, "PBEsol": 1.8, "RPBE": 1.47}}, "segregation_energy_eV_negative_if_bound": {"r²SCAN": -0.38, "PBEsol": -0.39, "RPBE": -0.31}, "easiest_top_over_the_lowest_state_in_the_perfect_crystal_eV": {"r²SCAN": 0.97, "PBEsol": 1.04, "RPBE": 0.84}, "easiest_direction_less_the_perfect_crystal_eV": {"r²SCAN": -0.35, "PBEsol": -0.36, "RPBE": -0.32}, "agreement": "The methods agree on the sign. In r²SCAN, PBEsol and RPBE the activation energy is lower along the boundary. They span 0.04 eV, or 11% of the largest.", "with_the_segregation_energy_counted": {"about": "That difference plus the segregation energy is the change in the activation energy of the flux of In, while it's dilute and in equilibrium with the perfect crystal. A strongly bound one soon fills its sites, and then gains less.", "easiest_direction_less_the_perfect_crystal_eV": {"r²SCAN": -0.73, "PBEsol": -0.75, "RPBE": -0.62}, "agreement": "The methods agree on the sign. In r²SCAN, PBEsol and RPBE that flux has a lower activation energy along the boundary. They span 0.13 eV, or 17% of the largest."}, "log10_rates": {"about": "The common logarithm of (kT/h) exp(−E/kT), per second, with that activation energy as E. The prefactor is assumed, and entropies and correlation are left out, so it may be off by a few powers of ten.", "at_100_C": {"easiest direction": {"r²SCAN": -5.3, "PBEsol": -6.4, "RPBE": -2.6, "spread": 3.8}, "perfect crystal": {"r²SCAN": -9.9, "PBEsol": -11.3, "RPBE": -6.8, "spread": 4.5}}, "at_400_C": {"easiest direction": {"r²SCAN": 3.0, "PBEsol": 2.4, "RPBE": 4.5, "spread": 2.1}, "perfect crystal": {"r²SCAN": 0.5, "PBEsol": -0.3, "RPBE": 2.2, "spread": 2.5}}}}, "structures": {"of": "In in place of Cu, with one Cu vacancy, at the boundary, relaxed in r²SCAN", "cell_A": [[5.0567, -8.3857, 0.0], [5.0567, 8.3857, 0.0], [0.0, 0.0, 24.0057]], "boundary_at_z_A": 12.0, "symbols": "Cu Cu Cu Cu Cu Cu Cu Cu Cu Cu Cu Cu Cu Cu Cu Cu Cu Cu Cu Cu Cu Cu Cu Cu Cu Cu Cu Cu Cu Cu Cu Cu Cu Cu Cu Cu Cu Cu Cu Cu Cu Cu Cu Cu Cu Cu Cu Cu Cu Cu Cu Cu Cu Cu Cu Cu Cu Cu Cu Cu Cu Cu Cu Cu Cu Cu Cu Cu Cu Cu Cu Cu Cu Cu Cu Cu Cu Cu Cu Cu Cu Cu Cu Cu Cu Cu Cu Cu Cu Cu Cu Cu Cu Cu Cu Cu Cu Cu Cu Cu Cu Cu Cu Cu Cu Cu Cu Cu Cu Cu Cu Cu Cu Cu Cu Cu Cu Cu Cu Cu Cu Cu Cu Cu Cu Cu Cu Cu Cu Cu Cu Cu Cu Cu Cu Cu Cu Cu Cu Cu Cu Cu Cu Cu Cu Cu Cu Cu Cu Cu Cu Cu Cu Cu Cu Cu Cu Cu Cu Cu Cu Cu Cu Cu Cu Cu Cu Cu Cu Cu Cu Cu Cu Cu In", "lowest_form_A": [[3.16, 2.12, 0.0], [1.9, 0.2, 1.2], [1.9, 0.2, 22.81], [5.69, 2.12, 0.0], [4.42, 0.2, 1.2], [4.42, 0.2, 22.81], [6.95, 6.31, 0.0], [5.69, 4.39, 1.2], [5.69, 4.39, 22.81], [6.95, -2.08, 0.0], [5.69, -4.0, 1.2], [5.69, -4.0, 22.81], [8.22, 2.12, 0.0], [6.95, 0.2, 1.2], [6.95, 0.2, 22.81], [9.48, 6.31, 0.0], [8.22, 4.39, 1.2], [8.22, 4.39, 22.81], [9.48, -2.08, 0.0], [8.22, -4.0, 1.2], [8.22, -4.0, 22.81], [10.75, 2.12, 0.0], [9.48, 0.2, 1.2], [9.48, 0.2, 22.81], [1.9, 2.47, 2.21], [0.64, 0.57, 3.33], [3.16, 2.86, 4.38], [1.9, 0.96, 5.48], [1.91, 3.25, 6.55], [0.65, 1.35, 7.64], [3.16, 3.63, 8.71], [1.92, 1.73, 9.85], [0.57, 1.9, 12.02], [1.92, 1.74, 14.17], [3.16, 3.62, 15.3], [0.65, 1.34, 16.37], [1.91, 3.24, 17.46], [1.9, 0.95, 18.53], [3.16, 2.85, 19.63], [0.64, 0.57, 20.68], [1.9, 2.47, 21.8], [4.42, 2.47, 2.2], [3.16, 0.57, 3.33], [5.69, 2.85, 4.38], [4.43, 0.95, 5.48], [4.43, 3.24, 6.54], [3.17, 1.35, 7.64], [5.7, 3.62, 8.66], [4.44, 1.71, 9.78], [4.49, 3.96, 10.8], [3.27, 1.91, 12.02], [4.41, 3.96, 13.19], [4.43, 1.71, 14.24], [5.7, 3.61, 15.32], [3.17, 1.34, 16.37], [4.43, 3.23, 17.47], [4.43, 0.95, 18.53], [5.69, 2.85, 19.63], [3.16, 0.57, 20.68], [4.42, 2.47, 21.8], [5.69, 6.66, 2.2], [4.43, 4.76, 3.33], [6.96, 7.04, 4.38], [5.69, 5.14, 5.48], [5.7, 7.43, 6.53], [4.43, 5.53, 7.64], [6.97, 7.81, 8.67], [5.71, 5.9, 9.78], [5.72, 8.14, 10.8], [4.44, 6.25, 12.01], [5.72, 8.14, 13.21], [5.7, 5.88, 14.21], [6.97, 7.8, 15.34], [4.43, 5.52, 16.37], [5.7, 7.42, 17.48], [5.69, 5.14, 18.53], [6.96, 7.04, 19.63], [4.43, 4.76, 20.68], [5.69, 6.66, 21.8], [5.69, -1.72, 2.2], [4.43, -3.62, 3.33], [6.96, -1.34, 4.37], [5.7, -3.24, 5.47], [5.7, -0.96, 6.53], [4.45, -2.86, 7.64], [6.97, -0.57, 8.69], [5.71, -2.47, 9.83], [5.68, -0.15, 10.8], [4.45, -2.13, 12.01], [5.67, -0.15, 13.22], [5.72, -2.5, 14.18], [6.97, -0.59, 15.32], [4.45, -2.87, 16.37], [5.7, -0.96, 17.48], [5.7, -3.25, 18.53], [6.96, -1.35, 19.63], [4.43, -3.63, 20.68], [5.69, -1.72, 21.8], [6.96, 2.47, 2.2], [5.69, 0.57, 3.33], [8.23, 2.85, 4.38], [6.96, 0.95, 5.47], [6.96, 3.24, 6.52], [5.7, 1.33, 7.62], [8.23, 3.62, 8.66], [6.97, 1.73, 9.79], [6.97, 3.99, 10.8], [5.74, 2.08, 12.01], [6.97, 3.98, 13.2], [6.97, 1.72, 14.23], [8.24, 3.61, 15.32], [5.7, 1.32, 16.38], [6.96, 3.23, 17.47], [6.96, 0.94, 18.54], [8.22, 2.85, 19.63], [5.69, 0.57, 20.68], [6.95, 2.47, 21.8], [8.22, 6.66, 2.2], [6.96, 4.76, 3.33], [9.49, 7.05, 4.37], [8.23, 5.14, 5.48], [8.23, 7.43, 6.53], [6.97, 5.53, 7.62], [9.5, 7.81, 8.67], [8.24, 5.9, 9.78], [8.23, 8.14, 10.8], [6.98, 6.23, 12.0], [8.22, 8.14, 13.21], [8.24, 5.88, 14.21], [9.49, 7.79, 15.34], [6.97, 5.52, 16.37], [8.23, 7.42, 17.48], [8.23, 5.14, 18.53], [9.49, 7.04, 19.63], [6.96, 4.76, 20.67], [8.22, 6.66, 21.8], [8.22, -1.72, 2.2], [6.96, -3.62, 3.33], [9.49, -1.34, 4.37], [8.22, -3.24, 5.47], [8.22, -0.96, 6.53], [6.97, -2.85, 7.64], [9.5, -0.58, 8.67], [8.23, -2.48, 9.83], [8.27, -0.15, 10.8], [6.98, -1.84, 12.04], [8.28, -0.15, 13.22], [8.22, -2.5, 14.18], [9.5, -0.59, 15.34], [6.97, -2.86, 16.36], [8.22, -0.96, 17.48], [8.22, -3.25, 18.53], [9.49, -1.35, 19.63], [6.96, -3.62, 20.68], [8.22, -1.72, 21.8], [9.48, 2.47, 2.2], [8.22, 0.57, 3.33], [10.76, 2.86, 4.38], [9.49, 0.95, 5.48], [9.5, 3.24, 6.54], [8.23, 1.33, 7.62], [10.78, 3.63, 8.71], [9.51, 1.71, 9.78], [9.45, 3.97, 10.8], [8.22, 2.08, 12.01], [9.54, 3.96, 13.2], [9.51, 1.71, 14.24], [10.78, 3.62, 15.31], [8.23, 1.32, 16.38], [9.49, 3.23, 17.47], [9.49, 0.95, 18.53], [10.75, 2.85, 19.63], [8.22, 0.57, 20.68], [9.48, 2.47, 21.8], [1.92, 4.08, 11.58]], "top_of_the_easiest_route_A": [[3.16, 2.12, 0.0], [1.9, 0.2, 1.2], [1.9, 0.2, 22.81], [5.69, 2.12, 0.0], [4.42, 0.2, 1.2], [4.42, 0.2, 22.81], [6.95, 6.31, 0.0], [5.69, 4.39, 1.2], [5.69, 4.39, 22.81], [6.95, -2.08, 0.0], [5.69, -4.0, 1.2], [5.69, -4.0, 22.81], [8.22, 2.12, 0.0], [6.95, 0.2, 1.2], [6.95, 0.2, 22.81], [9.48, 6.31, 0.0], [8.22, 4.39, 1.2], [8.22, 4.39, 22.81], [9.48, -2.08, 0.0], [8.22, -4.0, 1.2], [8.22, -4.0, 22.81], [10.75, 2.12, 0.0], [9.48, 0.2, 1.2], [9.48, 0.2, 22.81], [1.89, 2.47, 2.2], [0.62, 0.57, 3.32], [3.15, 2.85, 4.37], [1.88, 0.95, 5.46], [1.88, 3.24, 6.53], [0.62, 1.32, 7.6], [3.15, 3.61, 8.69], [1.88, 1.62, 9.76], [0.58, 1.9, 12.04], [1.95, 1.74, 14.2], [3.26, 3.63, 15.47], [0.69, 1.35, 16.38], [1.93, 3.24, 17.51], [1.93, 0.95, 18.54], [3.19, 2.85, 19.65], [0.65, 0.57, 20.68], [1.9, 2.47, 21.81], [4.42, 2.47, 2.2], [3.16, 0.57, 3.32], [5.68, 2.85, 4.37], [4.42, 0.95, 5.47], [4.41, 3.24, 6.53], [3.15, 1.33, 7.62], [5.64, 3.62, 8.7], [4.42, 1.72, 9.81], [4.42, 3.97, 11.01], [3.19, 1.88, 11.98], [2.74, 3.95, 13.23], [4.44, 1.81, 14.18], [5.74, 3.63, 15.31], [3.21, 1.34, 16.38], [4.49, 3.24, 17.52], [4.46, 0.95, 18.54], [5.72, 2.85, 19.65], [3.18, 0.57, 20.69], [4.44, 2.47, 21.81], [5.68, 6.66, 2.2], [4.41, 4.76, 3.32], [6.94, 7.04, 4.36], [5.67, 5.14, 5.46], [5.67, 7.42, 6.51], [4.4, 5.53, 7.62], [6.93, 7.78, 8.65], [5.65, 5.87, 9.81], [5.69, 8.11, 10.81], [4.44, 6.24, 12.06], [5.75, 8.13, 13.23], [5.74, 5.87, 14.22], [7.01, 7.8, 15.34], [4.5, 5.54, 16.42], [5.74, 7.44, 17.5], [5.74, 5.15, 18.55], [6.99, 7.05, 19.64], [4.44, 4.76, 20.68], [5.7, 6.67, 21.8], [5.68, -1.72, 2.2], [4.42, -3.62, 3.33], [6.94, -1.34, 4.37], [5.68, -3.24, 5.47], [5.68, -0.96, 6.53], [4.39, -2.85, 7.61], [6.95, -0.57, 8.68], [5.62, -2.42, 9.76], [5.68, -0.19, 10.82], [4.47, -2.14, 12.0], [5.72, -0.18, 13.22], [5.79, -2.5, 14.2], [6.99, -0.55, 15.35], [4.49, -2.86, 16.36], [5.73, -0.95, 17.48], [5.72, -3.23, 18.54], [6.98, -1.34, 19.64], [4.44, -3.62, 20.68], [5.7, -1.72, 21.81], [6.95, 2.47, 2.2], [5.68, 0.57, 3.32], [8.2, 2.85, 4.36], [6.94, 0.95, 5.47], [6.92, 3.23, 6.52], [5.68, 1.34, 7.63], [8.16, 3.61, 8.64], [6.95, 1.72, 9.8], [6.87, 3.97, 10.81], [5.71, 2.05, 12.02], [7.0, 3.98, 13.19], [6.98, 1.72, 14.22], [8.29, 3.62, 15.3], [5.71, 1.35, 16.37], [7.0, 3.24, 17.47], [6.98, 0.96, 18.53], [8.25, 2.86, 19.63], [5.71, 0.57, 20.68], [6.97, 2.47, 21.81], [8.21, 6.66, 2.2], [6.94, 4.76, 3.32], [9.47, 7.04, 4.37], [8.2, 5.14, 5.46], [8.2, 7.43, 6.52], [6.91, 5.52, 7.61], [9.46, 7.83, 8.66], [8.16, 5.89, 9.77], [8.22, 8.11, 10.79], [6.98, 6.22, 12.01], [8.27, 8.14, 13.21], [8.29, 5.88, 14.2], [9.53, 7.81, 15.33], [7.02, 5.52, 16.37], [8.27, 7.43, 17.48], [8.26, 5.15, 18.53], [9.51, 7.05, 19.64], [6.98, 4.76, 20.68], [8.23, 6.66, 21.81], [8.21, -1.72, 2.2], [6.94, -3.62, 3.33], [9.47, -1.34, 4.37], [8.2, -3.24, 5.47], [8.2, -0.96, 6.53], [6.94, -2.86, 7.64], [9.48, -0.58, 8.67], [8.23, -2.46, 9.81], [8.23, -0.19, 10.82], [7.01, -2.02, 12.08], [8.28, -0.17, 13.23], [8.32, -2.4, 14.3], [9.55, -0.56, 15.37], [7.01, -2.85, 16.4], [8.26, -0.95, 17.49], [8.26, -3.24, 18.55], [9.51, -1.34, 19.64], [6.97, -3.62, 20.68], [8.23, -1.72, 21.8], [9.48, 2.47, 2.2], [8.21, 0.57, 3.32], [10.74, 2.85, 4.37], [9.47, 0.95, 5.46], [9.46, 3.23, 6.51], [8.21, 1.33, 7.62], [10.69, 3.61, 8.63], [9.48, 1.7, 9.8], [9.28, 3.98, 10.8], [8.21, 2.07, 12.03], [9.64, 3.96, 13.18], [9.54, 1.71, 14.24], [10.86, 3.63, 15.29], [8.26, 1.34, 16.39], [9.53, 3.24, 17.46], [9.52, 0.96, 18.53], [10.77, 2.86, 19.64], [8.23, 0.57, 20.68], [9.49, 2.47, 21.8], [1.74, 3.98, 10.96]]}, "run_times": ["search for forms and paths on the learned potential PET-MAD, 15 runs (107 to 176 atoms): 1 to 5,518 s each on 8 vCPUs (AMD EPYC, Intel Xeon).", "search for forms and paths on the learned potential PET-MAD, 2 runs (175 to 177 atoms): 1,638 to 4,645 s each on 16 vCPUs (AMD EPYC, Intel Xeon).", "force constants on the learned potential PET-MAD, from which DFT's optimiser starts, 13 runs (175 to 176 atoms): 58 to 273 s each on 8 vCPUs (AMD EPYC, Intel Xeon).", "r²SCAN relaxations of forms, paths and saddles in the DFT code, 15 runs (175 to 176 atoms): 14 to 56 s each on one H100.", "r²SCAN single point, with a search for lower electronic states, in the DFT code, 17 runs (107 to 176 atoms): 34 to 69 s each on one H100.", "PBEsol stresses of the perfect crystal, for its lattice, in the DFT code (1 atoms): 4 s on 16 vCPUs (AMD EPYC).", "PBEsol single point, with a search for lower electronic states, in the DFT code, 6 runs (175 to 176 atoms): 26 to 37 s each on one H100.", "RPBE stresses of the perfect crystal, for its lattice, in the DFT code (1 atoms): 5 s on 16 vCPUs (AMD EPYC).", "RPBE single point, with a search for lower electronic states, in the DFT code, 6 runs (175 to 176 atoms): 26 to 37 s each on one H100.", "r²SCAN single point, with a search for lower electronic states, in the DFT code, 2 runs (108 to 176 atoms): 371 to 789 s each on 16 vCPUs (AMD EPYC).", "PBEsol single point, with a search for lower electronic states, in the DFT code (176 atoms): 521 s on 16 vCPUs (AMD EPYC).", "RPBE single point, with a search for lower electronic states, in the DFT code (176 atoms): 469 s on 16 vCPUs (AMD EPYC).", "r²SCAN relaxations of forms, paths and saddles in the DFT code, 5 runs (107 to 108 atoms): 109 to 259 s each on 8 vCPUs (AMD EPYC).", "r²SCAN single point, with a search for lower electronic states, in the DFT code, 4 runs (107 to 108 atoms): 30 to 35 s each on one H200.", "PBEsol single point, with a search for lower electronic states, in the DFT code, 4 runs (107 to 108 atoms): 311 to 441 s each on 8 vCPUs (AMD EPYC).", "RPBE single point, with a search for lower electronic states, in the DFT code, 4 runs (107 to 108 atoms): 323 to 346 s each on 8 vCPUs (AMD EPYC)."]}